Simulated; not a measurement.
{"property": "wetting of a surface by a metal: the energies of its first pseudomorphic layers", "metal": "Al", "substrate": "Os(0001)", "series": ["Whole layers on Os(0001), by the metal", "Whole layers of Al, by the substrate"], "slab": "The slab was cut from the bulk crystal, and its lowest 2 atoms are held. Its cell has 8 atoms.", "method": "Plane-wave PAW DFT, with a dipole correction, a 17×17 k-mesh and 0.15 eV of Gaussian smearing, from which the energies are extrapolated to none. r²SCAN+rVV10 (cutoff 570 eV) chose the structures. PBEsol (420 eV), rev-vdW-DF2 (420 eV) and RPBE (420 eV) relaxed those again wherever they give a value, with no wider search. Each of these has its own lattice constant, with r²SCAN+rVV10's c/a. In the DFT code each final energy had a search for lower electronic states with collinear spins, which doesn't try every magnetic order. There is no spin–orbit, zero-point or thermal term, and no vibrations were calculated. The free atom is in each method's lowest state, which needn't be the real atom's.", "search": "Each layer has one atom in the face's smallest cell. It was relaxed from each deep hollow of the best stack so far. Each method then relaxed the best again from a shifted start with no symmetry, while the other places may be saddles. The buried layer began as the first, with its atom and the substrate's top one swapped. The face's smallest cell allows nothing with a longer period, such as a slightly denser or looser layer, a dislocation, a ripple, or an alloy or antiferromagnetic order within a layer, any of which could lie lower. The clean face is unreconstructed too, which favours wetting where the real one reconstructs.", "definitions": "A layer's energy is the best stack's with it less the best without it, for each atom, over the unstrained bulk metal. If the first is negative, a whole layer is lower than large islands on this bare surface, so the metal wets it in equilibrium. If it's positive, this pseudomorphic layer alone doesn't wet.", "known_errors": "This method missed our own mark against measurements. In r²SCAN+rVV10 the first layer's sign gave the observed growth in 29 of 35 pairs, and wrongly said 'wets' in 1 and 'does not wet' in 5, while guessing that metals alone are wetted gets 29. Most of the latter misses are cobalt's. Real growth needn't be in equilibrium, and no nitride or carbide was among those pairs. On twelve of their own faces, metals' layers, which should be zero, were within 0.04 eV of it (about 1% of their cohesive energies). The smallest cell can hold a layer that isn't stable. Growing a stack layer by layer can miss a lower one. ", "layers'_energies_over_the_bulk_metal_eV": {"layer 1": {"r²SCAN+rVV10": -1.05, "PBEsol": -0.98, "rev-vdW-DF2": -0.97, "RPBE": -0.86}, "layer 2": {"r²SCAN+rVV10": -0.25, "PBEsol": -0.22, "rev-vdW-DF2": -0.23, "RPBE": -0.23}, "layer 3": {"r²SCAN+rVV10": 0.16, "PBEsol": 0.15, "rev-vdW-DF2": 0.14, "RPBE": 0.15}}, "agreement_on_the_sign": {"layer 1": "all 4 methods agree", "layer 2": "all 4 methods agree", "layer 3": "all 4 methods agree"}, "first_layer's_change_of_the_surface_energy_J_per_m2": {"r²SCAN+rVV10": -2.6, "PBEsol": -2.44, "rev-vdW-DF2": -2.37, "RPBE": -2.08}, "first_layer's_binding_against_free_atoms_eV": {"r²SCAN+rVV10": 4.79, "PBEsol": 4.79, "rev-vdW-DF2": 4.31, "RPBE": 4.02}, "first_layer_buried_under_the_substrate's_top_layer_over_lying_on_it_eV": {"r²SCAN+rVV10": 0.37, "PBEsol": 0.38, "rev-vdW-DF2": 0.34, "RPBE": 0.23}, "free_atom's_unpaired_electrons": {"r²SCAN+rVV10": 1.0, "PBEsol": 1.0, "rev-vdW-DF2": 1.0, "RPBE": 1.0}, "bulk_metal_cohesive_energy_eV": {"r²SCAN+rVV10": 3.74, "PBEsol": 3.81, "rev-vdW-DF2": 3.35, "RPBE": 3.16}, "in_r²SCAN+rVV10": {"surface_cell_ang": [[2.731, 0.0], [1.365, 2.365]], "bulk_metal": "fcc, with a = 3.990 Å", "principal_strains_of_the_layers_percent": {"against its own fcc (111)": [-3.2, -3.2]}, "clean_slab": {"work_function_eV": 5.43}, "with 1 layer": {"neighbours_beneath_from_the_first_layer_up": ["3 Os at 2.67 Å, and straight above Os at a depth of 4.29 Å"], "top_layer's_other_places_over_this_one_eV": {"3 Os at 2.68 Å": 0.07}, "bader_charges_from_the_first_layer_up_e": [1.09], "Hirshfeld_moments_from_the_first_layer_up_muB": [0.0], "work_function_eV": 4.47, "atoms_ang": ["Os 0.000 0.000 2.000", "Os 2.731 1.577 4.155", "Os 0.000 0.000 6.299", "Os 2.731 1.576 8.466", "Os 0.000 0.000 10.612", "Os 2.731 1.576 12.778", "Os 0.000 0.000 14.913", "Os 2.731 1.576 17.049", "Al 4.096 2.365 19.206"]}, "with 2 layers": {"neighbours_beneath_from_the_first_layer_up": ["3 Os at 2.62 Å, and straight above Os at a depth of 4.22 Å", "3 Al at 2.84 Å"], "top_layer's_other_places_over_this_one_eV": {"3 Al at 2.84 Å, and straight above Os at a depth of 4.46 Å": 0.18}, "bader_charges_from_the_first_layer_up_e": [1.3, -0.09], "Hirshfeld_moments_from_the_first_layer_up_muB": [0.0, 0.0], "work_function_eV": 3.76, "atoms_ang": ["Os 0.000 0.000 2.000", "Os 2.731 1.577 4.155", "Os 0.001 0.000 6.298", "Os 2.732 1.576 8.467", "Os 0.002 0.000 10.613", "Os 2.733 1.576 12.779", "Os 0.003 0.000 14.917", "Os 2.734 1.576 17.042", "Al 4.099 2.365 19.137", "Al 5.465 3.153 21.497"]}, "with 3 layers": {"neighbours_beneath_from_the_first_layer_up": ["3 Os at 2.63 Å, and straight above Os at a depth of 4.23 Å", "3 Al at 2.79 Å", "1 Al at 2.81 Å and 2 Al at 2.82 Å, and straight above Os at a depth of 6.74 Å"], "top_layer's_other_places_over_this_one_eV": {"3 Al at 2.86 Å, and straight above Al at a depth of 4.72 Å": 0.0}, "Hirshfeld_moments_from_the_first_layer_up_muB": [0.0, 0.0, 0.0], "work_function_eV": 4.0, "atoms_ang": ["Os 0.000 0.000 2.000", "Os 2.731 1.577 4.155", "Os 0.001 0.000 6.298", "Os 2.734 1.576 8.466", "Os 0.004 -0.001 10.614", "Os 2.736 1.576 12.778", "Os 0.006 -0.001 14.919", "Os 2.738 1.575 17.045", "Al 4.104 2.363 19.146", "Al 5.472 3.151 21.449", "Al 6.840 3.939 23.782"]}, "with the buried layer": {"top_atoms_ang": ["Os 2.731 1.577 12.757", "Os 0.000 0.000 14.888", "Al 2.731 1.577 17.026", "Os 5.461 3.154 19.071"]}}, "run_times": ["r²SCAN+rVV10 relaxation of a bulk metal in the DFT code, 2 runs (1 to 2 atoms): 8 to 18 s each on 8 vCPUs (AMD EPYC).", "r²SCAN+rVV10 relaxation of a clean slab (8 atoms): 87 s on 16 vCPUs (AMD EPYC).", "r²SCAN+rVV10 relaxation of whole layers, with the search for lower states, in the DFT code, 8 runs (9 to 11 atoms): 202 to 860 s each on 8 vCPUs (AMD EPYC).", "r²SCAN+rVV10 relaxation of whole layers from a shifted start, with no symmetry, in the DFT code, 4 runs (9 to 11 atoms): 69 to 160 s each on 8 vCPUs (AMD EPYC).", "PBEsol relaxation of a bulk metal in the DFT code, 2 runs (1 to 2 atoms): 5 to 9 s each on 8 vCPUs (AMD EPYC).", "PBEsol relaxation of a clean slab (8 atoms): 6 s on 16 vCPUs (AMD EPYC).", "PBEsol relaxation of whole layers, with the search for lower states, in the DFT code, 4 runs (9 to 11 atoms): 70 to 119 s each on 8 vCPUs (AMD EPYC).", "PBEsol relaxation of whole layers from a shifted start, with no symmetry, in the DFT code, 4 runs (9 to 11 atoms): 34 to 57 s each on 8 vCPUs (AMD EPYC).", "rev-vdW-DF2 relaxation of a bulk metal in the DFT code, 2 runs (1 to 2 atoms): 6 to 17 s each on 8 vCPUs (AMD EPYC).", "rev-vdW-DF2 relaxation of a clean slab (8 atoms): 6 s on 16 vCPUs (AMD EPYC).", "rev-vdW-DF2 relaxation of whole layers, with the search for lower states, in the DFT code, 4 runs (9 to 11 atoms): 91 to 122 s each on 8 vCPUs (AMD EPYC).", "rev-vdW-DF2 relaxation of whole layers from a shifted start, with no symmetry, in the DFT code, 4 runs (9 to 11 atoms): 32 to 55 s each on 8 vCPUs (AMD EPYC).", "RPBE relaxation of a bulk metal in the DFT code, 2 runs (1 to 2 atoms): 6 to 9 s each on 8 vCPUs (AMD EPYC).", "RPBE relaxation of a clean slab (8 atoms): 6 s on 16 vCPUs (AMD EPYC).", "RPBE relaxation of whole layers, with the search for lower states, in the DFT code, 4 runs (9 to 11 atoms): 97 to 140 s each on 8 vCPUs (AMD EPYC).", "RPBE relaxation of whole layers from a shifted start, with no symmetry, in the DFT code, 4 runs (9 to 11 atoms): 40 to 58 s each on 8 vCPUs (AMD EPYC).", "r²SCAN+rVV10 single point of a clean slab, with the search for lower states, in the DFT code (8 atoms): 70 s on 16 vCPUs (AMD EPYC).", "r²SCAN+rVV10 states of a free atom in the DFT code (1 atoms): 332 s on 8 vCPUs (AMD EPYC).", "PBEsol single point of a clean slab, with the search for lower states, in the DFT code (8 atoms): 37 s on 16 vCPUs (AMD EPYC).", "PBEsol states of a free atom in the DFT code (1 atoms): 65 s on 8 vCPUs (AMD EPYC).", "rev-vdW-DF2 single point of a clean slab, with the search for lower states, in the DFT code (8 atoms): 38 s on 16 vCPUs (AMD EPYC).", "rev-vdW-DF2 states of a free atom in the DFT code (1 atoms): 147 s on 8 vCPUs (AMD EPYC).", "RPBE single point of a clean slab, with the search for lower states, in the DFT code (8 atoms): 37 s on 16 vCPUs (AMD EPYC).", "RPBE states of a free atom in the DFT code (1 atoms): 41 s on 8 vCPUs (AMD EPYC)."]}